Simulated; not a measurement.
{"material": "C2/m MgV₂O₆(10-1) on P4₂/nmc ZrO₂(001)", "family": "junctions of semiconductors and insulators", "design": {"substrate": "ZrO2 P4_2/nmc", "film": "MgV2O6", "fit": 1}, "method": "One abrupt interface between two stoichiometric slabs in vacuum, at 0 K, with the film strained to the substrate. Each crystal was relaxed beforehand in r²SCAN+rVV10 in VASP. The learned potential PET-MAD ranked its faces and endings, and with D3 chose the arrangement, and but for a ferromagnet set the film's thinning and inner displacements and each slab's far face, which DFT holds as they are. r²SCAN+rVV10 in our DFT code (PAW, 480 eV, dipole correction) relaxed up to 6 Å on each side of the interface, and the same atoms of each slab alone, for up to three pairs of endings. The values are those of the pair with the highest work of separation less what its two cuts cost in the potential. Band edges are those of the unstrained bulk crystals in HSE06, plus any spin–orbit shift from r²SCAN in VASP, lined up by the atoms' potentials in each slab's middle, and followed to the interface along any field there.", "check_against_measurements": {"summary": "The valence offsets were compared with published measurements on 103 pairs, whatever face was measured, and the conduction offsets on 40, many of them derived from measured gaps. They were 0.91 and 0.93 eV off (root mean square). Half of the valence offsets were within 0.38 eV, but 19 missed by over 1 eV, and the worst by 3.9 eV. Sorted afterwards, those with a face that is said to be made neutral by a partly filled plane, or with a warning of a field, did no better than predicting no change, and those with a gap of over 6 eV were about 1.2 eV off. The work and the dipole are unchecked. About a fifth of the library was added after this comparison: most of its magnets, ordered alloys and semimetals, every crystal of over 24 atoms, and those with Pr, Nd or a noble gas.", "properties": {"valence offset": {"bar": "missed, with a mean error in a change of 0.92 eV, against a bar of 0.35 and 1.76 for predicting no change", "least_change_taken_as_resolved": "0.95 eV"}, "conduction offset": {"bar": "missed, with a mean error in a change of 0.70 eV, against a bar of 0.35 and 1.42 for predicting no change", "least_change_taken_as_resolved": "0.95 eV"}}}, "known_limit": "Our DFT code often warns that a k-mesh, which is shifted off Γ, lacks the crystal's symmetry. For 107 bulk crystals with that warning, the HSE06 gaps were within 0.1 eV of VASP's. Its effect on the slabs is untested.", "warnings": ["Nothing tests whether the two crystals would react, or whether this interface could be grown. Other faces, endings or oxygen contents can give very different values."], "caution": "Some of these results are doubtful; see the notes after them.", "substrate": {"formula": "ZrO2", "space_group": "P4_2/nmc", "lattice_lengths_A": [3.596, 3.596, 5.201], "face": "(001)", "cells_in_the_ending": 1, "outer_planes_before_relaxing": "O, Zr at 1.0 Å, O at 2.1 Å, O at 2.6 Å", "hse06_gap_eV": 5.69, "spin_orbit_coupling_included": true, "bare_ionisation_energy_eV": 8.89, "bare_electron_affinity_eV": 3.2}, "film": {"formula": "MgV2O6", "space_group": "C2/m", "lattice_lengths_A": [9.242, 3.469, 6.634], "face": "(10-1)", "cells_in_the_ending": 1, "outer_planes_before_relaxing": "O, O at 0.4 Å, MgVO at 1.0 Å, VO at 1.4 Å", "hse06_gap_eV": 3.98, "spin_orbit_coupling_included": false, "bare_ionisation_energy_eV": 8.67, "bare_electron_affinity_eV": 4.69}, "fit": "2 cells of MgV₂O₆(10-1) on 5 of ZrO₂(001), with [010] along [100], in 64.7 Å² and 213 atoms; the film is strained by +3.7% and +0.3% in the plane and −1.4% along its normal", "values": {"valence_offset_eV": 0.06, "conduction_offset_eV": -1.65, "work_of_separation_J_per_m2": 1.2, "shortest_distance_across_A": 1.97, "interface_dipole_eV": -0.16, "alignment": "between types I and II, as the two valence edges are nearly level"}, "standard_errors": {}, "definitions": {"valence_offset_eV": "The film's valence edge less the substrate's.", "conduction_offset_eV": "The film's conduction edge less the substrate's.", "work_of_separation_J_per_m2": "The energy to part the interface into two relaxed slabs, with the film still strained.", "shortest_distance_across_A": "The shortest distance between an atom of the substrate and one of the film.", "interface_dipole_eV": "How far joining raises the film's levels against the substrate's, from where a common vacuum level puts them."}, "search": ["the learned potential PET-MAD, with D3's dispersion, relaxed 32 placings, and has a work of separation of 1.16 J/m² for this one", "ZrO₂ ends, before relaxing and in one cell of its face, in O, Zr at 1.0 Å, O at 2.1 Å, O at 2.6 Å", "MgV₂O₆ ends, before relaxing and in one cell of its face, in O, O at 0.4 Å, MgVO at 1.0 Å, VO at 1.4 Å"], "other_endings": [], "bonding": "shortest distance across 1.97 Å (V–O, the film's atom first); contacts within 1.17 times their covalent radii and 0.7 Å of both atoms' shortest: V–O 3.1 per nm² at 1.97–2.02 Å, Mg–O 3.1 per nm² at 2.08–2.10 Å, O–Zr 9.3 per nm² at 2.20–2.71 Å", "structure": {"cell_A": [[3.596, 0.0, 0.0], [0.0, 17.979, 0.0], [0.0, 0.0, 50.4]], "symbols": "O Zr O O Zr O O Zr O O Zr O O Zr O O Zr O O Zr O O Zr O O Zr O O Zr O O Zr O O Zr O O Zr O O Zr O O Zr O O Zr O O Zr O O Zr O O Zr O O Zr O O Zr O O Zr O O Zr O O Zr O O Zr O O Zr O O Zr O O Zr O O Zr O O Zr O O Zr O O Zr O O Zr O O Zr O O Zr O O O O V Mg V O O O O O O V Mg V O O O O O O V Mg V O O O O O O V Mg V O O O O O O V Mg V O O O O O O V Mg V O O O O O O V Mg V O O O O O O V Mg V O O O O O O V Mg V O O O O O O V Mg V O O O O O O V Mg V O O O O O O V Mg V O O O", "substrate_atoms": 105, "positions_from_the_learned_potential_A": [[1.78, 0.01, 7.16], [1.78, 1.8, 8.11], [3.58, 1.81, 9.04], [1.78, 0.01, 9.77], [3.58, 0.0, 10.74], [3.59, 1.8, 11.75], [1.8, 0.0, 12.35], [1.8, 1.8, 13.36], [0.0, 1.8, 14.41], [1.8, 0.0, 14.92], [0.0, 0.0, 15.96], [0.0, 1.8, 17.01], [1.8, 0.0, 17.52], [1.8, 1.8, 18.57], [3.59, 1.8, 19.59], [1.82, 0.02, 20.19], [3.59, 0.01, 21.2], [0.34, 1.8, 22.17], [2.05, 0.04, 22.92], [1.71, 1.83, 23.87], [3.51, 2.13, 24.86], [1.78, 3.6, 7.16], [1.78, 5.4, 8.11], [3.58, 5.4, 9.04], [1.78, 3.6, 9.77], [3.58, 3.6, 10.74], [3.59, 5.4, 11.75], [1.8, 3.6, 12.35], [1.8, 5.39, 13.36], [0.0, 5.39, 14.41], [1.8, 3.6, 14.92], [0.0, 3.6, 15.96], [0.0, 5.39, 17.01], [1.8, 3.6, 17.52], [1.8, 5.39, 18.57], [3.59, 5.37, 19.57], [1.81, 3.58, 20.16], [3.57, 3.58, 21.16], [0.26, 5.39, 22.09], [2.2, 3.58, 22.9], [2.74, 5.38, 23.88], [0.96, 5.02, 24.71], [1.78, 7.2, 7.16], [1.78, 9.0, 8.11], [3.58, 9.0, 9.04], [1.78, 7.2, 9.77], [3.58, 7.19, 10.74], [3.59, 8.99, 11.75], [1.8, 7.19, 12.35], [1.8, 8.99, 13.36], [0.0, 8.99, 14.41], [1.8, 7.19, 14.92], [0.0, 7.19, 15.96], [0.0, 8.99, 17.01], [1.8, 7.19, 17.52], [1.8, 8.99, 18.57], [3.59, 8.96, 19.57], [1.78, 7.16, 20.17], [3.54, 7.19, 21.15], [0.33, 8.94, 22.07], [2.23, 7.18, 23.05], [1.57, 9.02, 23.87], [3.35, 9.5, 24.63], [1.78, 10.8, 7.16], [1.78, 12.59, 8.11], [3.58, 12.6, 9.04], [1.78, 10.8, 9.77], [3.58, 10.79, 10.74], [3.59, 12.59, 11.75], [1.8, 10.79, 12.35], [1.8, 12.59, 13.36], [0.0, 12.59, 14.41], [1.8, 10.79, 14.92], [0.0, 10.79, 15.96], [0.0, 12.59, 17.01], [1.8, 10.79, 17.52], [1.8, 12.59, 18.57], [0.01, 12.63, 19.58], [1.83, 10.8, 20.14], [0.06, 10.78, 21.2], [0.07, 12.62, 22.16], [1.87, 10.8, 22.76], [1.93, 12.6, 23.75], [0.11, 12.24, 24.71], [1.78, 14.39, 7.16], [1.78, 16.19, 8.11], [3.58, 16.19, 9.04], [1.78, 14.39, 9.77], [3.58, 14.38, 10.74], [3.59, 16.18, 11.75], [1.8, 14.38, 12.35], [1.8, 16.18, 13.36], [0.0, 16.18, 14.41], [1.8, 14.38, 14.92], [0.0, 14.38, 15.96], [0.0, 16.18, 17.01], [1.8, 14.38, 17.52], [1.8, 16.18, 18.57], [0.01, 16.23, 19.6], [1.83, 14.43, 20.14], [0.03, 14.4, 21.16], [0.13, 16.21, 22.22], [1.91, 14.38, 22.74], [1.99, 16.13, 23.83], [0.17, 15.77, 24.78], [3.27, 14.61, 43.24], [1.52, 16.56, 43.12], [3.08, 11.95, 42.68], [3.14, 16.57, 42.6], [1.61, 1.43, 42.23], [3.17, 13.48, 42.02], [3.39, 0.34, 42.47], [1.38, 13.62, 41.47], [3.13, 16.01, 41.05], [1.4, 2.04, 40.33], [3.18, 13.25, 39.97], [1.38, 17.56, 39.39], [1.38, 13.42, 39.45], [3.19, 16.26, 39.13], [1.37, 1.16, 38.9], [1.38, 14.99, 38.92], [3.18, 1.33, 38.39], [1.38, 12.5, 38.03], [3.18, 16.68, 37.22], [1.39, 0.88, 36.87], [3.18, 14.2, 36.36], [3.18, 1.03, 36.35], [1.39, 12.89, 36.08], [3.18, 15.76, 35.81], [3.18, 2.58, 35.8], [1.38, 15.91, 35.3], [3.18, 0.1, 34.94], [1.38, 13.27, 34.13], [3.18, 15.46, 33.78], [1.38, 1.8, 33.27], [1.39, 15.6, 33.26], [3.18, 0.49, 32.99], [1.38, 12.35, 32.73], [1.39, 17.16, 32.71], [3.18, 12.5, 32.21], [1.38, 14.68, 31.86], [3.18, 0.88, 31.05], [1.37, 12.06, 30.66], [3.23, 16.37, 30.04], [3.15, 12.2, 30.14], [1.32, 15.04, 29.77], [3.24, 0.0, 29.63], [3.12, 13.8, 29.63], [1.46, 0.1, 29.12], [3.23, 2.26, 28.86], [1.15, 15.62, 27.57], [3.31, 17.8, 27.51], [0.23, 13.22, 27.13], [1.58, 0.0, 27.07], [3.4, 2.59, 26.89], [0.58, 14.61, 26.34], [1.58, 1.66, 26.85], [2.05, 14.22, 25.47], [1.71, 17.59, 25.44], [3.27, 5.62, 43.24], [1.52, 7.57, 43.12], [3.08, 2.96, 42.68], [3.14, 7.58, 42.6], [1.61, 10.42, 42.23], [3.17, 4.49, 42.02], [3.39, 9.33, 42.47], [1.38, 4.63, 41.47], [3.13, 7.02, 41.05], [1.4, 11.03, 40.33], [3.18, 4.26, 39.97], [1.38, 8.57, 39.39], [1.38, 4.43, 39.45], [3.19, 7.28, 39.13], [1.37, 10.15, 38.9], [1.38, 6.0, 38.92], [3.18, 10.32, 38.39], [1.38, 3.51, 38.03], [3.18, 7.69, 37.22], [1.39, 9.87, 36.87], [3.18, 5.21, 36.36], [3.18, 10.02, 36.35], [1.39, 3.9, 36.08], [3.18, 6.77, 35.81], [3.18, 11.57, 35.8], [1.38, 6.92, 35.3], [3.18, 9.09, 34.94], [1.38, 4.28, 34.13], [3.18, 6.47, 33.78], [1.38, 10.79, 33.27], [1.39, 6.61, 33.26], [3.18, 9.48, 32.99], [1.38, 3.37, 32.73], [1.39, 8.17, 32.71], [3.18, 3.51, 32.21], [1.38, 5.69, 31.86], [3.18, 9.87, 31.05], [1.38, 3.11, 30.69], [3.16, 7.38, 30.16], [3.17, 3.26, 30.2], [1.35, 6.11, 29.91], [3.17, 8.96, 29.66], [3.15, 4.82, 29.63], [1.39, 9.11, 29.15], [3.17, 11.24, 28.78], [1.23, 6.65, 27.99], [3.21, 8.69, 27.6], [1.08, 4.13, 27.27], [1.47, 8.76, 27.15], [3.37, 11.35, 26.59], [1.09, 5.64, 26.63], [1.53, 10.39, 26.6], [2.86, 5.8, 26.08], [1.36, 7.83, 25.75]], "relaxed_positions_A": [[1.78, 0.01, 7.16], [1.78, 1.8, 8.11], [3.58, 1.81, 9.04], [1.78, 0.01, 9.77], [3.58, 0.0, 10.74], [3.59, 1.8, 11.75], [1.8, 0.0, 12.35], [1.8, 1.8, 13.36], [0.0, 1.8, 14.41], [1.8, 0.0, 14.92], [0.0, 0.0, 15.96], [0.0, 1.8, 17.01], [1.8, 0.0, 17.52], [1.8, 1.8, 18.57], [3.59, 1.79, 19.6], [1.82, 0.0, 20.19], [3.6, 0.0, 21.19], [0.33, 1.79, 22.17], [2.04, 0.03, 22.91], [1.7, 1.82, 23.86], [3.51, 2.13, 24.86], [1.78, 3.6, 7.16], [1.78, 5.4, 8.11], [3.58, 5.4, 9.04], [1.78, 3.6, 9.77], [3.58, 3.6, 10.74], [3.59, 5.4, 11.75], [1.8, 3.6, 12.35], [1.8, 5.39, 13.36], [0.0, 5.39, 14.41], [1.8, 3.6, 14.92], [0.0, 3.6, 15.96], [0.0, 5.39, 17.01], [1.8, 3.6, 17.52], [1.8, 5.39, 18.57], [3.59, 5.36, 19.57], [1.81, 3.57, 20.16], [3.58, 3.57, 21.15], [0.26, 5.38, 22.1], [2.19, 3.58, 22.9], [2.73, 5.37, 23.88], [0.96, 5.0, 24.72], [1.78, 7.2, 7.16], [1.78, 9.0, 8.11], [3.58, 9.0, 9.04], [1.78, 7.2, 9.77], [3.58, 7.19, 10.74], [3.59, 8.99, 11.75], [1.8, 7.19, 12.35], [1.8, 8.99, 13.36], [0.0, 8.99, 14.41], [1.8, 7.19, 14.92], [0.0, 7.19, 15.96], [0.0, 8.99, 17.01], [1.8, 7.19, 17.52], [1.8, 8.99, 18.57], [3.59, 8.95, 19.58], [1.79, 7.15, 20.17], [3.55, 7.18, 21.15], [0.31, 8.93, 22.08], [2.23, 7.16, 23.05], [1.59, 9.02, 23.86], [3.37, 9.49, 24.62], [1.78, 10.8, 7.16], [1.78, 12.59, 8.11], [3.58, 12.6, 9.04], [1.78, 10.8, 9.77], [3.58, 10.79, 10.74], [3.59, 12.59, 11.75], [1.8, 10.79, 12.35], [1.8, 12.59, 13.36], [0.0, 12.59, 14.41], [1.8, 10.79, 14.92], [0.0, 10.79, 15.96], [0.0, 12.59, 17.01], [1.8, 10.79, 17.52], [1.8, 12.59, 18.57], [0.01, 12.61, 19.59], [1.83, 10.79, 20.13], [0.05, 10.78, 21.2], [0.07, 12.61, 22.16], [1.87, 10.8, 22.76], [1.91, 12.6, 23.75], [0.1, 12.23, 24.72], [1.78, 14.39, 7.16], [1.78, 16.19, 8.11], [3.58, 16.19, 9.04], [1.78, 14.39, 9.77], [3.58, 14.38, 10.74], [3.59, 16.18, 11.75], [1.8, 14.38, 12.35], [1.8, 16.18, 13.36], [0.0, 16.18, 14.41], [1.8, 14.38, 14.92], [0.0, 14.38, 15.96], [0.0, 16.18, 17.01], [1.8, 14.38, 17.52], [1.8, 16.18, 18.57], [0.01, 16.21, 19.6], [1.82, 14.42, 20.13], [0.02, 14.4, 21.16], [0.13, 16.2, 22.23], [1.9, 14.38, 22.74], [1.98, 16.13, 23.81], [0.15, 15.78, 24.8], [3.28, 14.63, 43.25], [1.53, 16.58, 43.12], [3.09, 11.97, 42.68], [3.15, 16.58, 42.6], [1.62, 1.45, 42.23], [3.18, 13.49, 42.03], [3.4, 0.36, 42.47], [1.39, 13.64, 41.47], [3.14, 16.03, 41.06], [1.41, 2.05, 40.34], [3.19, 13.27, 39.97], [1.39, 17.58, 39.39], [1.39, 13.43, 39.45], [3.2, 16.28, 39.14], [1.38, 1.18, 38.91], [1.39, 15.01, 38.92], [3.19, 1.35, 38.39], [1.39, 12.52, 38.04], [3.19, 16.69, 37.23], [1.39, 0.9, 36.87], [3.19, 14.22, 36.36], [3.19, 1.04, 36.35], [1.39, 12.91, 36.09], [3.19, 15.78, 35.82], [3.19, 2.6, 35.8], [1.39, 15.92, 35.3], [3.19, 0.12, 34.95], [1.39, 13.29, 34.14], [3.19, 15.47, 33.78], [1.39, 1.82, 33.27], [1.39, 15.62, 33.27], [3.19, 0.51, 33.0], [1.39, 12.37, 32.73], [1.39, 17.17, 32.71], [3.19, 12.51, 32.21], [1.39, 14.69, 31.86], [3.19, 0.89, 31.05], [1.38, 12.07, 30.67], [3.24, 16.38, 30.05], [3.16, 12.22, 30.14], [1.36, 15.07, 29.78], [3.25, 0.01, 29.64], [3.14, 13.81, 29.64], [1.47, 0.11, 29.13], [3.23, 2.26, 28.86], [1.23, 15.66, 27.56], [3.31, 17.79, 27.52], [0.21, 13.27, 27.14], [1.58, -0.01, 27.06], [3.39, 2.59, 26.88], [0.6, 14.64, 26.33], [1.58, 1.65, 26.87], [2.03, 14.2, 25.44], [1.71, 17.59, 25.43], [3.28, 5.64, 43.25], [1.53, 7.59, 43.12], [3.09, 2.98, 42.68], [3.15, 7.59, 42.6], [1.62, 10.44, 42.23], [3.18, 4.5, 42.03], [3.4, 9.35, 42.47], [1.39, 4.65, 41.47], [3.14, 7.04, 41.06], [1.41, 11.04, 40.34], [3.19, 4.28, 39.97], [1.39, 8.59, 39.39], [1.39, 4.45, 39.45], [3.2, 7.29, 39.14], [1.38, 10.17, 38.91], [1.39, 6.02, 38.92], [3.19, 10.34, 38.39], [1.39, 3.53, 38.04], [3.19, 7.7, 37.23], [1.39, 9.89, 36.87], [3.19, 5.23, 36.36], [3.19, 10.03, 36.35], [1.39, 3.92, 36.09], [3.19, 6.79, 35.82], [3.19, 11.59, 35.8], [1.39, 6.93, 35.3], [3.19, 9.11, 34.95], [1.39, 4.3, 34.14], [3.19, 6.48, 33.78], [1.39, 10.81, 33.27], [1.39, 6.63, 33.27], [3.19, 9.5, 33.0], [1.39, 3.38, 32.73], [1.39, 8.18, 32.71], [3.19, 3.52, 32.21], [1.39, 5.7, 31.86], [3.19, 9.88, 31.05], [1.39, 3.12, 30.7], [3.17, 7.39, 30.18], [3.17, 3.27, 30.2], [1.37, 6.13, 29.91], [3.18, 8.97, 29.67], [3.15, 4.83, 29.64], [1.39, 9.11, 29.16], [3.19, 11.26, 28.77], [1.23, 6.67, 27.98], [3.21, 8.71, 27.62], [1.06, 4.13, 27.28], [1.45, 8.76, 27.15], [3.37, 11.38, 26.62], [1.05, 5.63, 26.63], [1.53, 10.39, 26.61], [2.85, 5.8, 26.09], [1.37, 7.85, 25.75]], "largest_force_eV_per_A": 0.026}, "notes_on_the_results": {"warnings": ["The interface has rearranged, moving an atom of O in MgV₂O₆ by 1.4 Å. The work includes that, and another search could end elsewhere."]}, "run_times": ["structure search with the learned potential PET-MAD and D3 (213 atoms): 502 s on 16 vCPUs (Intel Xeon).", "r²SCAN+rVV10 potentials and edges of a bulk crystal in our DFT code, 2 runs (6 to 9 atoms): 4 to 6 s each on 16 vCPUs (AMD EPYC).", "HSE06 band edges of a bulk crystal in our DFT code, 2 runs (6 to 9 atoms): 6 to 11 s each on 16 vCPUs (AMD EPYC, Intel Xeon).", "r²SCAN+rVV10 relaxation of a slab in our DFT code, 3 runs (105 to 213 atoms): 108 to 1,654 s each on 16 vCPUs (AMD EPYC).", "r²SCAN+rVV10 single point of a slab in our DFT code, 3 runs (105 to 213 atoms): 78 to 303 s each on 16 vCPUs (AMD EPYC, Intel Xeon)."]}